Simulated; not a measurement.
{"subject": "Diffusion of the Si vacancy along the Σ3 (112)[1-10] symmetric tilt boundary of CoSi2 (fluorite)", "series": ["Vacancies, alone or with a guest, diffusing along the Σ3 (112)[1-10] symmetric tilt boundary of CoSi2 (fluorite), in which the moving element changes", "Diffusion of the Si vacancy along grain boundaries of CoSi2 (fluorite), in which the boundary changes"], "method": "Plane-wave PAW r²SCAN, at a cutoff of 510 eV, with no spin–orbit coupling, zero-point energy, tunnelling or entropy. The periodic cell has 198 sites and one defect, 9.2 Å from its images. Its size is fixed, as are the atoms at its second boundary, 12.1 Å away. The perfect crystal's cell has 96 sites, and meshes that are about as dense. The perfect crystal's lowest form was also relaxed in r²SCAN in a cell of 324 sites. That changes its lowest energy by -0.12 eV in r²SCAN, and the segregation energies count from there. PBEsol and RPBE take r²SCAN's change. The perfect crystal's barriers are still the smaller cell's. A learned potential proposed the defect's forms and the hops between them, some of several atoms at once, within about 4.5 Å of the boundary. An optimiser of ours then relaxed on r²SCAN's forces the forms that might be lowest, and the forms and saddles of the lowest routes, aiming at 0.03 eV/Å, on 4 k-points and with a Gaussian smearing of 0.25 eV. Those runs had no spin. Hops in which atoms pass from site to site in a ring round the cell, or that take an antisite about half its width from the rest of the defect, were left out. Each relaxed hop was traced from end to end, in steps that move no atom by more than about 1 Å, so a short one may have no points but its ends and its top. No frequencies were calculated. Each energy is a single point on 24 k-points, with a search for lower electronic states, extrapolated from a smearing of 0.15 eV. There the program solves a few k-points and interpolates to the rest, and the search's trials take a coarser mesh. The other methods are such single points on r²SCAN's deciding structures, on 24 k-points, scaled to their own volume of CoSi2: PBEsol (390 eV, lengths × 0.9993) and RPBE (390 eV, lengths × 1.0144). Lengths, charges and moments are r²SCAN's. A route is a chain of hops that carries the defect on without end, at least partly along the named direction, and its migration barrier is its highest point over that defect's lowest form. Either element could hop into the vacancy, making antisites near it (up to three in the search's starts), so the defect is any such group that lacks one Si atom, and it travels whole. Routes that need a second vacancy are left out. The clean boundary has the crystal's composition, and a strongly bound defect may mean that a real one doesn't. Each migration barrier counts from the lowest state in its own cell, so where the boundary binds the mover it can have a higher one than the crystal and still carry more.", "known_errors": "In random cases without a gap, a second search, twice as hard and on another potential, changed the easiest direction's value by 0.03 eV on average (2% of the mean value), and by over 0.1 eV in 4 of 32, and the other direction's by 0.02 eV on average (1% of the mean value), and by over 0.1 eV in 3 of 32. In tests, mostly of metals' grain boundaries, a new search in a cell of about twice the area changed the easiest direction's value by 0.15 eV on average (8% of the mean value), and by over 0.1 eV in 7 of 12, and the other direction's by 0.13 eV on average (6% of the mean value), and by over 0.1 eV in 3 of 11. One ordered boundary or interface at 0 K isn't a real one, which is more disordered and has many routes. ", "lab_check": "Too few measurements could be compared to pass or fail our migration barriers in conducting compounds. The mean error of r²SCAN was 1.56 eV for 3 loosely measured activation energies of guests in films of TiN (205% of their size, with all of ours too high). Such measurements disagree widely, and a film may have open gaps between its grains.", "clean_boundary": {"method": "r²SCAN", "crystal": "fluorite", "sigma": 3, "disorientation_deg": 60.0, "energy_J_m2": 0.712, "excess_volume_A": 0.14, "roomiest_hole_radius_A": 2.33, "roomiest_hole_radius_in_the_bulk_A": 2.3, "repeat_in_coincidence_cells": 1, "found_by": "A search of 869 trials on interatomic potentials, ranked by the learned PET-MAD, varied the grains' slide, the boundary's number of atoms and its repeat, at the crystal's composition. r²SCAN relaxed the lowest candidates, and this is the lowest of those that ended soundly, or the simplest that ties with it."}, "in_the_perfect_crystal": [{"defect": "the Si vacancy", "searched": {"PET-MAD": {"starts": 70, "forms": 35, "paths": 66}, "r²SCAN": {"forms": 8, "paths": 1, "further_tops_looked_at": 3}}, "forms": [{"form": "A", "emptiest_Si_site_before_it_was_emptied": {"neighbours_A": {"Co": [2.3, 2.3, 2.3, 2.3], "Si": [2.66, 2.66, 2.66, 2.66, 2.66, 2.66]}, "next_atom_beyond_those_A": 3.76, "Voronoi_volume_A3": 13.5}, "nearest_atom_to_that_site_now_A": 2.15, "over_the_lowest_form_eV": {"r²SCAN": 0.0}}, {"form": "B", "antisites": ["Co on Si, 2.3 Å from the empty site"], "element_of_the_empty_site": "Co", "emptiest_Co_site_before_it_was_emptied": {"neighbours_A": {"Si": [2.3, 2.3, 2.3, 2.3, 2.3, 2.3, 2.3, 2.3]}, "next_atom_beyond_those_A": 3.76, "Voronoi_volume_A3": 10.6}, "nearest_atom_to_that_site_now_A": 2.14, "over_the_lowest_form_eV": {"r²SCAN": 0.69}}, {"form": "C", "atoms_between_sites": ["Co"], "element_of_the_empty_site": "Co", "emptiest_Co_site_before_it_was_emptied": {"neighbours_A": {"Si": [2.3, 2.3, 2.3, 2.3, 2.3, 2.3, 2.3, 2.3]}, "next_atom_beyond_those_A": 3.76, "Voronoi_volume_A3": 10.6}, "nearest_atom_to_that_site_now_A": 2.27, "host_atoms_well_off_their_sites": 1, "over_the_lowest_form_eV": {"r²SCAN": 0.75}}, {"form": "D", "antisites": ["Co on Si, 4.4 Å from the empty site"], "element_of_the_empty_site": "Co", "emptiest_Co_site_before_it_was_emptied": {"neighbours_A": {"Si": [2.3, 2.3, 2.3, 2.3, 2.3, 2.3, 2.3, 2.3]}, "next_atom_beyond_those_A": 3.76, "Voronoi_volume_A3": 10.6}, "nearest_atom_to_that_site_now_A": 2.28, "over_the_lowest_form_eV": {"r²SCAN": 0.75}}, {"form": "E", "atoms_between_sites": ["Co"], "element_of_the_empty_site": "Co", "emptiest_Co_site_before_it_was_emptied": {"neighbours_A": {"Si": [2.3, 2.3, 2.3, 2.3, 2.3, 2.3, 2.3, 2.3]}, "next_atom_beyond_those_A": 3.76, "Voronoi_volume_A3": 10.6}, "nearest_atom_to_that_site_now_A": 2.23, "host_atoms_well_off_their_sites": 1, "over_the_lowest_form_eV": {"r²SCAN": 1.16}}, {"form": "F", "antisites": ["Co on Si, 4.6 Å from the empty site", "Si on Co, 2.3 Å from the empty site"], "element_of_the_empty_site": "Si", "emptiest_Si_site_before_it_was_emptied": {"neighbours_A": {"Co": [2.3, 2.3, 2.3, 2.3], "Si": [2.66, 2.66, 2.66, 2.66, 2.66, 2.66]}, "next_atom_beyond_those_A": 3.76, "Voronoi_volume_A3": 13.5}, "nearest_atom_to_that_site_now_A": 1.99, "over_the_lowest_form_eV": {"r²SCAN": 1.93}}, {"form": "G", "emptiest_Si_site_before_it_was_emptied": {"neighbours_A": {"Co": [2.3, 2.3, 2.3, 2.3], "Si": [2.66, 2.66, 2.66, 2.66, 2.66, 2.66]}, "next_atom_beyond_those_A": 3.76, "Voronoi_volume_A3": 13.5}, "nearest_atom_to_that_site_now_A": 2.07, "host_atoms_well_off_their_sites": 1, "over_the_lowest_form_eV": {"r²SCAN": 2.36}}, {"form": "H", "antisites": ["Co on Si, 3.8 Å from the empty site", "Si on Co, 4.4 Å from the empty site"], "element_of_the_empty_site": "Si", "emptiest_Si_site_before_it_was_emptied": {"neighbours_A": {"Co": [2.3, 2.3, 2.3, 2.3], "Si": [2.66, 2.66, 2.66, 2.66, 2.66, 2.66]}, "next_atom_beyond_those_A": 3.76, "Voronoi_volume_A3": 13.5}, "nearest_atom_to_that_site_now_A": 2.13, "over_the_lowest_form_eV": {"r²SCAN": 2.61}}], "main_hops": [{"hop": 1, "between_forms": ["A", "A"], "atoms_that_move_A": [["Si", 2.74]], "Si_at_the_top": {"neighbours_A": {"Co": [2.1, 2.1]}, "next_atom_beyond_those_A": 2.74, "Voronoi_volume_A3": 15.8, "Bader_charge_e": 0.88}, "top_over_its_two_ends_eV": {"r²SCAN": [1.91, 1.91]}, "top_over_the_lowest_form_eV": {"r²SCAN": 1.91}}], "lowest_route_in_any_direction": {"hops_in_a_repeat": 2, "repeat_A": 3.76, "highest_hop": 1, "migration_barrier_eV": {"r²SCAN": 1.91, "PBEsol": 1.73, "RPBE": 1.64}}}], "at_the_boundary": [{"defect": "the Si vacancy", "searched": {"PET-MAD": {"starts": 801, "forms": 290, "paths": 779}, "r²SCAN": {"forms": 14, "paths": 7, "further_tops_looked_at": 50}}, "forms": [{"form": "A", "emptiest_Si_site_before_it_was_emptied": {"height_A": 1.17, "neighbours_A": {"Co": [2.22, 2.31, 2.34, 2.34], "Si": [2.52, 2.56, 2.56, 2.6]}, "next_atom_beyond_those_A": 3.01, "Voronoi_volume_A3": 13.7}, "nearest_atom_to_that_site_now_A": 1.97, "over_the_lowest_form_eV": {"r²SCAN": 0.0}}, {"form": "B", "emptiest_Si_site_before_it_was_emptied": {"height_A": 1.28, "neighbours_A": {"Co": [2.26, 2.37, 2.41, 2.41, 3.0], "Si": [2.52, 2.6, 2.6, 2.6, 2.6, 2.71]}, "next_atom_beyond_those_A": 3.62, "Voronoi_volume_A3": 13.2}, "nearest_atom_to_that_site_now_A": 2.23, "over_the_lowest_form_eV": {"r²SCAN": 0.14}}, {"form": "C", "antisites": ["Co on Si, 3.0 Å from the empty site"], "element_of_the_empty_site": "Co", "emptiest_Co_site_before_it_was_emptied": {"height_A": 1.15, "neighbours_A": {"Si": [2.26, 2.28, 2.29, 2.29, 2.31, 2.31, 2.31], "Co": [2.41]}, "next_atom_beyond_those_A": 3.0, "Voronoi_volume_A3": 10.6}, "nearest_atom_to_that_site_now_A": 2.14, "over_the_lowest_form_eV": {"r²SCAN": 0.19}}, {"form": "D", "emptiest_Si_site_before_it_was_emptied": {"height_A": 0.15, "neighbours_A": {"Co": [2.31, 2.31, 2.36, 2.36, 2.39], "Si": [2.6, 2.6, 2.62, 2.77]}, "next_atom_beyond_those_A": 3.01, "Voronoi_volume_A3": 13.2}, "nearest_atom_to_that_site_now_A": 2.13, "over_the_lowest_form_eV": {"r²SCAN": 0.23}}, {"form": "E", "antisites": ["Co on Si, 2.4 Å from the empty site"], "element_of_the_empty_site": "Co", "emptiest_Co_site_before_it_was_emptied": {"height_A": 0.14, "neighbours_A": {"Si": [2.32, 2.34, 2.34, 2.39, 2.4, 2.41, 2.41, 2.46]}, "next_atom_beyond_those_A": 3.4, "Voronoi_volume_A3": 12.4}, "nearest_atom_to_that_site_now_A": 2.05, "over_the_lowest_form_eV": {"r²SCAN": 0.29}}, {"form": "F", "emptiest_Si_site_before_it_was_emptied": {"height_A": 0.15, "neighbours_A": {"Co": [2.31, 2.31, 2.36, 2.36, 2.39], "Si": [2.6, 2.6, 2.62, 2.77]}, "next_atom_beyond_those_A": 3.01, "Voronoi_volume_A3": 13.2}, "nearest_atom_to_that_site_now_A": 2.22, "over_the_lowest_form_eV": {"r²SCAN": 0.33}}, {"form": "G", "antisites": ["Co on Si, 2.3 Å from the empty site"], "element_of_the_empty_site": "Co", "emptiest_Co_site_before_it_was_emptied": {"height_A": 3.46, "neighbours_A": {"Si": [2.26, 2.28, 2.28, 2.29, 2.3, 2.3, 2.3, 2.31]}, "next_atom_beyond_those_A": 3.72, "Voronoi_volume_A3": 10.4}, "nearest_atom_to_that_site_now_A": 1.85, "over_the_lowest_form_eV": {"r²SCAN": 0.38}}, {"form": "H", "emptiest_Si_site_before_it_was_emptied": {"height_A": 1.38, "neighbours_A": {"Co": [2.24, 2.24, 2.29], "Si": [2.42, 2.59, 2.59, 2.6, 2.6, 2.61]}, "next_atom_beyond_those_A": 3.61, "Voronoi_volume_A3": 13.3}, "nearest_atom_to_that_site_now_A": 1.36, "host_atoms_well_off_their_sites": 1, "over_the_lowest_form_eV": {"r²SCAN": 0.52}}, {"form": "I", "emptiest_Si_site_before_it_was_emptied": {"height_A": 0.97, "neighbours_A": {"Co": [2.28, 2.29, 2.29, 2.73], "Si": [2.42, 2.7, 2.72, 2.72, 2.76, 2.76]}, "next_atom_beyond_those_A": 3.43, "Voronoi_volume_A3": 14.1}, "nearest_atom_to_that_site_now_A": 1.93, "over_the_lowest_form_eV": {"r²SCAN": 0.54}}, {"form": "J", "emptiest_Si_site_before_it_was_emptied": {"height_A": 0.0, "neighbours_A": {"Co": [2.22, 2.25, 2.4], "Si": [2.5, 2.6, 2.6, 2.76, 2.76]}, "next_atom_beyond_those_A": 3.14, "Voronoi_volume_A3": 15.8}, "nearest_atom_to_that_site_now_A": 2.35, "over_the_lowest_form_eV": {"r²SCAN": 0.59}}, {"form": "K", "emptiest_Si_site_before_it_was_emptied": {"height_A": 1.38, "neighbours_A": {"Co": [2.24, 2.24, 2.29], "Si": [2.42, 2.59, 2.59, 2.6, 2.6, 2.61]}, "next_atom_beyond_those_A": 3.61, "Voronoi_volume_A3": 13.3}, "nearest_atom_to_that_site_now_A": 1.96, "over_the_lowest_form_eV": {"r²SCAN": 0.85}}], "main_hops": [{"hop": 1, "between_forms": ["D", "B"], "atoms_that_move_A": [["Si", 2.35]], "Si_at_the_top": {"height_A": 0.9, "neighbours_A": {"Co": [2.19, 2.22, 2.35]}, "next_atom_beyond_those_A": 2.61, "Voronoi_volume_A3": 15.3, "Bader_charge_e": 0.42}, "top_over_its_two_ends_eV": {"r²SCAN": [0.83, 0.91]}, "top_over_the_lowest_form_eV": {"r²SCAN": 1.06}}, {"hop": 2, "between_forms": ["J", "K"], "atoms_that_move_A": [["Si", 2.25]], "Si_at_the_top": {"height_A": 0.61, "neighbours_A": {"Co": [2.19], "Si": [2.33, 2.44]}, "next_atom_beyond_those_A": 2.69, "Voronoi_volume_A3": 17.4, "Bader_charge_e": 0.28}, "top_over_its_two_ends_eV": {"r²SCAN": [0.78, 0.53]}, "top_over_the_lowest_form_eV": {"r²SCAN": 1.38}}, {"hop": 3, "between_forms": ["A", "J"], "atoms_that_move_A": [["Si", 3.44]], "Si_at_the_top": {"height_A": 0.31, "neighbours_A": {"Co": [2.23, 2.34, 2.83], "Si": [2.38, 2.53, 2.66]}, "next_atom_beyond_those_A": 2.88, "Voronoi_volume_A3": 15.8, "Bader_charge_e": 0.24}, "top_over_its_two_ends_eV": {"r²SCAN": [1.6, 1.01]}, "top_over_the_lowest_form_eV": {"r²SCAN": 1.6}}, {"hop": 4, "between_forms": ["D", "I"], "atoms_that_move_A": [["Si", 3.21]], "Si_at_the_top": {"height_A": 0.26, "neighbours_A": {"Co": [2.16, 2.24, 2.31], "Si": [2.33, 2.55, 2.73, 2.74]}, "next_atom_beyond_those_A": 2.84, "Voronoi_volume_A3": 14.3, "Bader_charge_e": 0.43}, "top_over_its_two_ends_eV": {"r²SCAN": [1.47, 1.15]}, "top_over_the_lowest_form_eV": {"r²SCAN": 1.7}}], "lowest_route_along_[1-10]": {"hops_in_a_repeat": 2, "repeat_A": {"[1-10]": 3.76, "[11-1]": 0.0}, "highest_hop": 1, "migration_barrier_eV": {"r²SCAN": 1.06, "PBEsol": 1.05, "RPBE": 0.93}}, "lowest_route_along_[11-1]": {"hops_in_a_repeat": 7, "repeat_A": {"[1-10]": 3.76, "[11-1]": 9.21}, "highest_hop": 4, "migration_barrier_eV": {"r²SCAN": 1.7, "PBEsol": 1.65, "RPBE": 1.59}}}], "result": {"in the perfect crystal": {"migration_barrier_eV": {"r²SCAN": 1.91, "PBEsol": 1.73, "RPBE": 1.64}}, "along [1-10]": {"migration_barrier_eV": {"r²SCAN": 1.06, "PBEsol": 1.05, "RPBE": 0.93}}, "along [11-1]": {"migration_barrier_eV": {"r²SCAN": 1.7, "PBEsol": 1.65, "RPBE": 1.59}}, "segregation_energy_eV_negative_if_bound": {"r²SCAN": -0.78, "PBEsol": -0.81, "RPBE": -0.64}, "easiest_top_over_the_lowest_state_in_the_perfect_crystal_eV": {"r²SCAN": 0.28, "PBEsol": 0.24, "RPBE": 0.3}, "easiest_direction_less_the_perfect_crystal_eV": {"r²SCAN": -0.86, "PBEsol": -0.68, "RPBE": -0.71}, "agreement": "The methods agree on the sign. In r²SCAN, PBEsol and RPBE the migration barrier is lower along the boundary. They span 0.18 eV, or 21% of the largest.", "with_the_segregation_energy_counted": {"about": "That difference plus the segregation energy is the change in the activation energy of the flux that this defect carries, while it's dilute and in equilibrium with the perfect crystal. A strongly bound one soon fills its sites, and then gains less. Another defect may carry more.", "easiest_direction_less_the_perfect_crystal_eV": {"r²SCAN": -1.63, "PBEsol": -1.49, "RPBE": -1.34}, "agreement": "The methods agree on the sign. In r²SCAN, PBEsol and RPBE that flux has a lower activation energy along the boundary. They span 0.29 eV, or 18% of the largest."}, "log10_rates": {"about": "The common logarithm of (kT/h) exp(−E/kT), per second, with that migration barrier as E. The prefactor is assumed, and entropies and correlation are left out, so it may be off by a few powers of ten. It's for a defect that is already there.", "at_100_C": {"easiest direction": {"r²SCAN": -1.4, "PBEsol": -1.3, "RPBE": 0.3, "spread": 1.7}, "perfect crystal": {"r²SCAN": -12.9, "PBEsol": -10.5, "RPBE": -9.3, "spread": 3.6}}, "at_400_C": {"easiest direction": {"r²SCAN": 5.2, "PBEsol": 5.3, "RPBE": 6.2, "spread": 1.0}, "perfect crystal": {"r²SCAN": -1.2, "PBEsol": 0.2, "RPBE": 0.9, "spread": 2.1}}}}, "structures": {"of": "the Si vacancy, at the boundary, relaxed in r²SCAN", "cell_A": [[11.276, 0.0, 0.0], [0.0, 9.2068, 0.0], [0.0, 0.0, 24.1439]], "boundary_at_z_A": 12.07, "symbols": "Co Co Co Co Co Co Co Co Co Si Si Si Si Si Si Si Si Si Si Si Si Si Si Si Si Si Si Co Co Co Co Co Co Co Co Co Co Co Co Co Co Co Co Co Co Co Co Co Co Co Co Co Co Co Co Co Co Co Co Co Co Co Co Co Co Co Co Co Co Co Co Co Co Co Co Co Co Co Co Co Co Co Co Co Si Si Si Si Si Si Si Si Si Si Si Si Si Si Si Si Si Si Si Si Si Si Si Si Si Si Si Si Si Si Si Si Si Si Si Si Si Si Si Si Si Si Si Si Si Si Si Si Si Si Si Si Si Si Si Si Si Si Si Si Si Si Si Si Si Si Si Si Si Si Si Si Si Si Si Si Si Si Si Si Si Si Si Si Si Si Si Si Si Si Si Si Si Si Si Si Si Si Si Si Si Si Si Si Si Si Si Si Si Si Si Si Si", "lowest_form_A": [[0.94, 4.94, 1.14], [0.94, 4.34, 22.95], [2.82, 7.7, 24.0], [4.7, 4.94, 1.14], [4.7, 4.34, 22.95], [6.58, 7.7, 24.0], [8.46, 4.94, 1.14], [8.46, 4.34, 22.95], [10.34, 7.7, 24.0], [0.94, 2.66, 0.97], [0.94, 7.25, 1.17], [0.94, 2.05, 22.77], [0.94, 6.71, 22.86], [2.82, 5.31, 23.99], [2.82, 0.88, 24.14], [4.7, 2.66, 0.97], [4.7, 7.25, 1.17], [4.7, 2.05, 22.77], [4.7, 6.71, 22.86], [6.58, 5.31, 23.99], [6.58, 0.88, 24.14], [8.46, 2.66, 0.97], [8.46, 7.25, 1.17], [8.46, 2.05, 22.77], [8.46, 6.71, 22.86], [10.34, 5.31, 23.99], [10.34, 0.88, 24.14], [2.82, 1.85, 2.01], [0.94, 8.05, 3.25], [2.82, 4.93, 4.36], [0.94, 1.87, 5.38], [2.82, 8.01, 6.52], [0.94, 4.92, 7.62], [2.82, 1.86, 8.71], [0.94, 7.98, 9.8], [2.82, 4.91, 10.91], [1.01, 1.64, 12.07], [2.82, 3.92, 13.19], [0.97, 7.31, 14.02], [2.82, 1.25, 15.18], [0.94, 4.29, 16.42], [2.82, 7.37, 17.37], [0.96, 1.2, 18.56], [2.82, 4.26, 19.67], [0.94, 7.33, 20.67], [2.82, 1.18, 21.91], [6.58, 1.85, 2.01], [4.7, 8.05, 3.25], [6.58, 4.93, 4.36], [4.7, 1.87, 5.38], [6.58, 8.0, 6.52], [4.7, 4.92, 7.62], [6.56, 1.85, 8.69], [4.7, 7.98, 9.8], [6.59, 4.87, 10.89], [4.62, 1.64, 12.07], [6.55, 4.22, 13.22], [4.66, 7.31, 14.02], [6.58, 1.12, 15.34], [4.7, 4.29, 16.42], [6.57, 7.33, 17.4], [4.68, 1.2, 18.56], [6.58, 4.25, 19.67], [4.7, 7.33, 20.67], [6.58, 1.17, 21.9], [10.34, 1.85, 2.01], [8.46, 8.05, 3.25], [10.34, 4.93, 4.36], [8.46, 1.86, 5.38], [10.34, 8.0, 6.52], [8.46, 4.92, 7.61], [10.35, 1.85, 8.69], [8.45, 8.0, 9.81], [10.32, 4.87, 10.89], [8.46, 1.53, 11.99], [10.36, 4.22, 13.22], [8.45, 7.33, 14.05], [10.33, 1.12, 15.34], [8.46, 4.26, 16.41], [10.34, 7.33, 17.4], [8.46, 1.19, 18.6], [10.34, 4.25, 19.67], [8.46, 7.32, 20.68], [10.34, 1.17, 21.9], [2.82, 8.72, 2.1], [2.82, 4.17, 2.22], [0.94, 1.13, 3.21], [0.94, 5.71, 3.27], [2.82, 2.61, 4.27], [2.82, 7.24, 4.35], [0.94, 8.77, 5.43], [0.94, 4.17, 5.44], [2.82, 1.1, 6.5], [2.82, 5.7, 6.52], [0.95, 2.62, 7.58], [0.94, 7.23, 7.6], [2.82, 8.76, 8.66], [2.82, 4.15, 8.71], [0.95, 1.07, 9.8], [0.94, 5.63, 9.77], [2.82, 7.17, 10.72], [2.82, 2.54, 10.91], [0.94, 3.97, 11.86], [1.0, 8.44, 12.01], [2.82, 6.3, 13.02], [0.95, 0.45, 14.16], [0.98, 4.99, 14.26], [2.82, 8.12, 15.2], [2.82, 3.5, 15.39], [0.95, 6.59, 16.29], [0.94, 1.97, 16.39], [2.82, 0.47, 17.37], [2.82, 5.05, 17.48], [0.94, 8.1, 18.5], [0.94, 3.5, 18.57], [2.82, 6.58, 19.57], [2.82, 1.96, 19.67], [0.95, 0.43, 20.71], [0.94, 5.04, 20.73], [2.82, 8.1, 21.71], [2.82, 3.58, 21.83], [6.58, 8.72, 2.1], [6.58, 4.17, 2.22], [4.7, 1.13, 3.21], [4.7, 5.71, 3.27], [6.58, 2.61, 4.27], [6.58, 7.24, 4.35], [4.7, 8.77, 5.43], [4.7, 4.17, 5.44], [6.57, 1.1, 6.49], [6.58, 5.7, 6.52], [4.69, 2.62, 7.58], [4.7, 7.23, 7.6], [6.57, 8.76, 8.66], [6.58, 4.15, 8.69], [4.68, 1.07, 9.8], [4.7, 5.63, 9.77], [6.57, 7.16, 10.7], [6.55, 2.48, 10.86], [4.7, 3.97, 11.86], [4.63, 8.44, 12.01], [6.57, 6.51, 13.03], [6.58, 1.91, 13.28], [4.69, 0.45, 14.16], [4.66, 4.99, 14.26], [6.55, 8.05, 15.22], [6.58, 3.47, 15.35], [4.69, 6.59, 16.29], [4.7, 1.97, 16.39], [6.58, 0.42, 17.51], [6.58, 5.03, 17.48], [4.69, 8.1, 18.5], [4.7, 3.5, 18.57], [6.58, 6.56, 19.59], [6.56, 1.96, 19.67], [4.69, 0.43, 20.71], [4.7, 5.04, 20.73], [6.58, 8.1, 21.71], [6.58, 3.57, 21.83], [10.34, 8.72, 2.1], [10.34, 4.17, 2.22], [8.46, 1.13, 3.21], [8.46, 5.71, 3.27], [10.34, 2.61, 4.27], [10.34, 7.24, 4.35], [8.46, 8.77, 5.42], [8.46, 4.16, 5.43], [10.34, 1.1, 6.49], [10.34, 5.7, 6.52], [8.46, 2.62, 7.58], [8.46, 7.23, 7.6], [10.34, 8.76, 8.66], [10.33, 4.15, 8.69], [8.46, 1.08, 9.71], [8.46, 5.63, 9.76], [10.34, 7.16, 10.71], [10.36, 2.48, 10.86], [8.46, 3.91, 11.91], [8.46, 8.35, 12.04], [10.34, 6.51, 13.03], [10.33, 1.91, 13.28], [8.46, 0.45, 14.18], [8.46, 5.01, 14.26], [10.36, 8.05, 15.22], [10.34, 3.47, 15.35], [8.46, 6.58, 16.31], [8.46, 1.95, 16.43], [10.34, 0.42, 17.51], [10.33, 5.03, 17.48], [8.46, 8.09, 18.5], [8.46, 3.49, 18.58], [10.34, 6.56, 19.59], [10.35, 1.96, 19.67], [8.46, 0.43, 20.73], [8.46, 5.03, 20.74], [10.34, 8.1, 21.71], [10.34, 3.57, 21.83]], "top_of_the_easiest_route_A": [[0.94, 4.94, 1.14], [0.94, 4.34, 22.95], [2.82, 7.7, 24.0], [4.7, 4.94, 1.14], [4.7, 4.34, 22.95], [6.58, 7.7, 24.0], [8.46, 4.94, 1.14], [8.46, 4.34, 22.95], [10.34, 7.7, 24.0], [0.94, 2.66, 0.97], [0.94, 7.25, 1.17], [0.94, 2.05, 22.77], [0.94, 6.71, 22.86], [2.82, 5.31, 23.99], [2.82, 0.88, 24.14], [4.7, 2.66, 0.97], [4.7, 7.25, 1.17], [4.7, 2.05, 22.77], [4.7, 6.71, 22.86], [6.58, 5.31, 23.99], [6.58, 0.88, 24.14], [8.46, 2.66, 0.97], [8.46, 7.25, 1.17], [8.46, 2.05, 22.77], [8.46, 6.71, 22.86], [10.34, 5.31, 23.99], [10.34, 0.88, 24.14], [2.82, 1.86, 2.01], [0.94, 8.07, 3.25], [2.82, 4.98, 4.35], [0.94, 1.92, 5.38], [2.82, 8.1, 6.56], [0.94, 5.02, 7.58], [2.76, 2.01, 8.74], [0.93, 8.08, 9.84], [2.88, 5.03, 10.83], [0.82, 1.36, 12.02], [2.76, 4.11, 13.08], [0.94, 7.26, 14.08], [2.83, 1.1, 15.26], [0.95, 4.19, 16.38], [2.82, 7.27, 17.41], [0.95, 1.14, 18.58], [2.82, 4.21, 19.66], [0.94, 7.3, 20.68], [2.82, 1.16, 21.91], [6.57, 1.86, 2.01], [4.69, 8.07, 3.25], [6.58, 4.96, 4.34], [4.67, 1.92, 5.39], [6.58, 8.05, 6.52], [4.71, 5.04, 7.58], [6.57, 1.92, 8.57], [4.72, 8.15, 9.89], [6.55, 4.85, 10.86], [4.88, 1.28, 11.93], [6.6, 4.2, 13.22], [4.68, 7.23, 14.09], [6.58, 1.08, 15.33], [4.69, 4.19, 16.38], [6.58, 7.26, 17.41], [4.69, 1.14, 18.58], [6.58, 4.21, 19.66], [4.7, 7.3, 20.68], [6.58, 1.16, 21.91], [10.34, 1.86, 2.0], [8.46, 8.06, 3.25], [10.34, 4.96, 4.34], [8.46, 1.91, 5.35], [10.33, 8.06, 6.52], [8.46, 5.0, 7.6], [10.31, 1.92, 8.64], [8.45, 8.06, 9.86], [10.32, 4.89, 10.84], [8.38, 1.4, 11.91], [10.42, 4.07, 13.09], [8.49, 7.24, 14.06], [10.32, 1.06, 15.34], [8.48, 4.19, 16.38], [10.34, 7.26, 17.42], [8.46, 1.14, 18.6], [10.34, 4.21, 19.66], [8.46, 7.3, 20.68], [10.34, 1.16, 21.91], [2.82, 8.73, 2.09], [2.82, 4.19, 2.22], [0.94, 1.15, 3.22], [0.94, 5.73, 3.26], [2.81, 2.65, 4.26], [2.82, 7.29, 4.38], [0.94, 8.82, 5.42], [0.94, 4.22, 5.42], [2.8, 1.2, 6.54], [2.82, 5.78, 6.5], [0.91, 2.71, 7.55], [0.94, 7.31, 7.62], [2.81, 8.88, 8.71], [2.84, 4.28, 8.65], [0.9, 1.15, 9.68], [0.94, 5.69, 9.75], [2.82, 7.25, 10.7], [1.76, 3.18, 11.17], [0.93, 8.27, 12.09], [2.8, 6.4, 13.02], [2.89, 1.8, 13.07], [0.94, 0.39, 14.2], [0.95, 4.94, 14.22], [2.82, 8.0, 15.25], [2.82, 3.4, 15.26], [0.95, 6.5, 16.31], [0.94, 1.88, 16.39], [2.82, 0.37, 17.45], [2.82, 4.96, 17.46], [0.95, 8.05, 18.5], [0.94, 3.44, 18.56], [2.82, 6.52, 19.59], [2.82, 1.92, 19.67], [0.94, 0.4, 20.72], [0.94, 5.0, 20.73], [2.82, 8.08, 21.71], [2.82, 3.56, 21.83], [6.57, 8.73, 2.09], [6.58, 4.18, 2.21], [4.69, 1.15, 3.22], [4.7, 5.74, 3.26], [6.56, 2.64, 4.26], [6.57, 7.27, 4.35], [4.69, 8.82, 5.42], [4.7, 4.22, 5.42], [6.58, 1.14, 6.43], [6.59, 5.76, 6.49], [4.66, 2.73, 7.56], [4.7, 7.33, 7.64], [6.58, 8.83, 8.65], [6.57, 4.21, 8.64], [4.67, 1.22, 9.64], [4.72, 5.72, 9.73], [6.58, 7.16, 10.71], [6.57, 2.5, 10.75], [4.7, 3.68, 11.95], [4.72, 8.2, 12.13], [6.57, 6.46, 13.03], [6.59, 1.9, 13.27], [4.72, 0.38, 14.19], [4.66, 4.92, 14.22], [6.58, 7.98, 15.24], [6.58, 3.42, 15.34], [4.7, 6.5, 16.32], [4.69, 1.88, 16.4], [6.58, 0.36, 17.5], [6.58, 4.96, 17.46], [4.7, 8.04, 18.5], [4.7, 3.45, 18.56], [6.58, 6.51, 19.59], [6.57, 1.92, 19.67], [4.7, 0.4, 20.73], [4.7, 5.0, 20.72], [6.58, 8.08, 21.71], [6.58, 3.56, 21.83], [10.34, 8.73, 2.09], [10.34, 4.18, 2.21], [8.46, 1.14, 3.19], [8.46, 5.73, 3.26], [10.34, 2.64, 4.26], [10.34, 7.28, 4.35], [8.46, 8.81, 5.42], [8.46, 4.21, 5.42], [10.33, 1.15, 6.46], [10.33, 5.76, 6.5], [8.46, 2.7, 7.52], [8.46, 7.29, 7.62], [10.33, 8.81, 8.66], [10.34, 4.21, 8.65], [8.44, 1.14, 9.61], [8.45, 5.65, 9.76], [10.34, 7.16, 10.7], [10.34, 2.53, 10.87], [8.43, 3.83, 11.9], [8.44, 8.25, 12.09], [10.37, 6.39, 13.0], [10.25, 1.8, 13.25], [8.44, 0.37, 14.2], [8.54, 4.92, 14.22], [10.35, 7.99, 15.25], [10.36, 3.4, 15.29], [8.46, 6.5, 16.31], [8.46, 1.89, 16.42], [10.34, 0.36, 17.5], [10.35, 4.96, 17.47], [8.46, 8.04, 18.5], [8.46, 3.45, 18.56], [10.34, 6.51, 19.6], [10.34, 1.92, 19.67], [8.46, 0.4, 20.74], [8.46, 5.0, 20.72], [10.34, 8.08, 21.71], [10.34, 3.56, 21.83]]}, "run_times": ["search for forms and paths on the learned potential PET-MAD (197 atoms): 18,176 s on 16 vCPUs (AMD EPYC).", "r²SCAN relaxations of forms, paths and saddles in the DFT code, 51 runs (95 to 197 atoms): 155 to 5,201 s each on 8 vCPUs (AMD EPYC, Intel Xeon).", "search for forms and paths on the learned potential PET-MAD, 13 runs (95 to 197 atoms): 2 to 923 s each on 8 vCPUs (AMD EPYC, Intel Xeon).", "r²SCAN single point, with a search for lower electronic states, in the DFT code, 14 runs (197 atoms): 817 to 1,843 s each on 16 vCPUs (AMD EPYC, Intel Xeon).", "r²SCAN single point, with a search for lower electronic states, in the DFT code, in which at least one calculation stopped for want of memory (197 atoms): 947 s on 16 vCPUs (AMD EPYC).", "r²SCAN single point, with a search for lower electronic states, in the DFT code, 4 runs (197 to 324 atoms): 42 to 86 s each on one H100.", "PBEsol stresses of the perfect crystal, for its lattice, in the DFT code (3 atoms): 6 s on 16 vCPUs (AMD EPYC).", "PBEsol single point, with a search for lower electronic states, in the DFT code, 3 runs (197 atoms): 24 to 30 s each on one H100.", "RPBE stresses of the perfect crystal, for its lattice, in the DFT code (3 atoms): 6 s on 16 vCPUs (AMD EPYC).", "RPBE single point, with a search for lower electronic states, in the DFT code, 3 runs (197 atoms): 23 to 25 s each on one H100.", "PBEsol single point, with a search for lower electronic states, in the DFT code (198 atoms): 27 s on one H200.", "RPBE single point, with a search for lower electronic states, in the DFT code (198 atoms): 28 s on one H200.", "r²SCAN single point, with a search for lower electronic states, in the DFT code, 7 runs (95 to 96 atoms): 327 to 537 s each on 8 vCPUs (AMD EPYC).", "r²SCAN single point, with a search for lower electronic states, in the DFT code, in which at least one calculation stopped for want of memory, 4 runs (95 atoms): 444 to 504 s each on 8 vCPUs (AMD EPYC).", "r²SCAN single point, with a search for lower electronic states, in the DFT code, 4 runs (95 atoms): 28 to 41 s each on one H200.", "PBEsol single point, with a search for lower electronic states, in the DFT code, 3 runs (95 to 96 atoms): 125 to 149 s each on 8 vCPUs (AMD EPYC).", "RPBE single point, with a search for lower electronic states, in the DFT code, 3 runs (95 to 96 atoms): 136 to 151 s each on 8 vCPUs (AMD EPYC).", "r²SCAN relaxation (95 atoms): 125 s on 8 vCPUs (Intel Xeon).", "r²SCAN relaxation (323 atoms): 18 s on one H100."]}